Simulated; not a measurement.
{"formula": "Zr10Ge6C", "space_group": "P-31m", "property": "orbital make-up of the electronic states", "method": {"name": "r²SCAN, with Löwdin's projections of the states", "program": "our DFT code", "known_error": "In our tests on 61 crystals, our DFT code and VASP agreed within 0.05 eV on a centre and 1 point on a share nine times in ten, but another choice of orbitals often changes a share by 10 to 60% of itself, and typically moves a centre by 0.1 eV, or by 0.3 for an early metal's d and 0.7 for a metal's p."}, "notes": ["Our DFT code projects the states on free atoms' orbitals, made orthogonal by Löwdin's method, and our own script averages over energy, so counts and shares are approximate.", "A shell's centre is the mean energy of the middle 80% of its filled states, over all its element's atoms, and its marks are the means around their 10% and 90% points. Its count includes its share of the bonds, so a formally empty shell has one too.", "Energies are from the Fermi level, and states are counted down to −17 eV. A shell may have gaps between its marks, so its centre is a mean and needn't be a level. Weight in a distant band can pull a mark far out, and the centre too.", "Densities of states are of both spins, and are converged to about 5%, except beside narrow peaks and in dips. Those at the Fermi level are averaged over about 0.1 eV, so beside a steep edge they take in its tail.", "The rest of the states lies in shells that aren't named, such as most elements' outer s, or in no orbital, as between the atoms. Most metals' empty p shells aren't projected on, so their neighbours' counts and shares take in part of that weight."], "values": {"filled_shells": {"Zr 4d": {"electrons_per_atom": 3.0, "centre_eV": -1.98, "lower_mark_eV": null, "upper_mark_eV": -0.3}, "Ge 4s": {"electrons_per_atom": 1.3, "centre_eV": -8.82, "lower_mark_eV": -9.7, "upper_mark_eV": -6.4}, "Ge 4p": {"electrons_per_atom": 3.1, "centre_eV": -2.71, "lower_mark_eV": -4.5, "upper_mark_eV": -1.3}, "C 2p": {"electrons_per_atom": 3.3, "centre_eV": -2.95, "lower_mark_eV": -4.4, "upper_mark_eV": -1.5}}, "states_at_the_fermi_level_per_eV_per_atom": 0.41, "mean_states_per_eV_per_atom_in_ranges_from_the_fermi_level": {"−1.5 to 0 eV": 0.65, "−0.3 to 0 eV": 0.57, "0 to 0.3 eV": 0.43, "0 to 1.5 eV": 0.46}, "shares_at_the_fermi_level_percent": {"Zr 4d": 88, "Ge 4p": 7, "C 2p": 1, "the rest": 4}, "states_at_the_fermi_level_per_eV_per_atom_of_its_element": {"Zr 4d": 0.61, "Ge 4s": 0.003, "Ge 4p": 0.079, "C 2p": 0.062}}, "structure": {"cell": {"a": 8.046, "c": 5.661}, "sites": [["Zr", "2c", "1/3", "2/3", 0], ["Zr", "2d", "1/3", "2/3", 0.5], ["Zr", "6k", 0.2398, 0, 0.24], ["Ge", "6k", 0.396, 0, 0.7478], ["C", "1a", 0, 0, 0]], "relaxed_in": "r²SCAN", "starting_structure": "a guess, made by putting other elements into another crystal's structure, and relaxing or resizing it with learned potentials"}, "ground_state": {"method": "r²SCAN", "program": "our DFT code", "energy_above_hull_meV_per_atom": 0, "magnetic_order": "none"}, "notes_on_the_results": {"notes": ["Part of Zr 4d lies far down, among the s bands, which pull its lower mark down to −6.0 eV, so that isn't given as a value.", "Within 1.5 eV of the Fermi level the density of states, per eV and atom and averaged over about 0.1 eV, is highest (0.95) at the lower end of that range. Within 1.5 eV of the Fermi level it is lowest (0.26) at +1.05 eV."]}, "run_times": {"this_property": ["Our DFT code, r²SCAN single point with density of states (17 atoms, 175 k-points, 1,200-point k-mesh for the density of states): 37 s on 16 vCPUs (AMD EPYC)."]}}